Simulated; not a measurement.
{"formula": "La2PdGa7", "space_group": "P4mm", "property": "orbital make-up of the electronic states", "method": {"name": "r²SCAN, with Löwdin's projections of the states", "program": "our DFT code", "known_error": "In our tests on 61 crystals, our DFT code and VASP agreed within 0.05 eV on a centre and 1 point on a share nine times in ten, but another choice of orbitals often changes a share by 10 to 60% of itself, and typically moves a centre by 0.1 eV, or by 0.3 for an early metal's d and 0.7 for a metal's p."}, "notes": ["Our DFT code projects the states on free atoms' orbitals, made orthogonal by Löwdin's method, and our own script averages over energy, so counts and shares are approximate.", "A shell's centre is the mean energy of the middle 80% of its filled states, over all its element's atoms, and its marks are the means around their 10% and 90% points. Its count includes its share of the bonds, so a formally empty shell has one too.", "Energies are from the Fermi level, and states are counted down to −12 eV, or −17 for La 5d, Ga 4s and Ga 4p. A shell may have gaps between its marks, so its centre is a mean and needn't be a level. Weight in a distant band can pull a mark far out, and the centre too.", "Densities of states are of both spins, and are converged to about 5%, except beside narrow peaks and in dips. Those at the Fermi level are averaged over about 0.1 eV, so beside a steep edge they take in its tail.", "The rest of the states lies in shells that aren't named, such as most elements' outer s, or in no orbital, as between the atoms. Most metals' empty p shells aren't projected on, so their neighbours' counts and shares take in part of that weight.", "The d shell of La is wide enough to take in part of the neighbours' states, so its weight in the filled states and at the Fermi level can be too high.", "The f shell of La is empty in the free atom, so its count is mixed in from other states, and its weight in the filled states and at the Fermi level depends much on the projection."], "structure": {"cell": {"a": 4.384, "c": 10.483}, "sites": [["La", "1a", 0, 0, 0], ["La", "1b", 0.5, 0.5, 0.4941], ["Pd", "1a", 0, 0, 0.3579], ["Ga", "1a", 0, 0, 0.5933], ["Ga", "1b", 0.5, 0.5, 0.1039], ["Ga", "1b", 0.5, 0.5, 0.8674], ["Ga", "2c", 0.5, 0, 0.2438], ["Ga", "2c", 0.5, 0, 0.7372]], "relaxed_in": "r²SCAN", "starting_structure": "a guess, made by putting other elements into another crystal's structure, and relaxing or resizing it with learned potentials"}, "values": {"filled_shells": {"La 5d": {"electrons_per_atom": 2.1, "centre_eV": -2.59, "lower_mark_eV": -7.3, "upper_mark_eV": -0.5}, "La 4f": {"electrons_per_atom": 0.2, "centre_eV": -1.62, "lower_mark_eV": -4.9, "upper_mark_eV": -0.3}, "Pd 4d": {"electrons_per_atom": 9.2, "centre_eV": -3.68, "lower_mark_eV": -4.9, "upper_mark_eV": -2.3}, "Ga 4s": {"electrons_per_atom": 1.0, "centre_eV": -6.68, "lower_mark_eV": -9.9, "upper_mark_eV": -2.2}, "Ga 4p": {"electrons_per_atom": 2.0, "centre_eV": -3.46, "lower_mark_eV": -8.2, "upper_mark_eV": -0.9}}, "states_at_the_fermi_level_per_eV_per_atom": 0.27, "mean_states_per_eV_per_atom_in_ranges_from_the_fermi_level": {"−1.5 to 0 eV": 0.38, "−0.3 to 0 eV": 0.23, "0 to 0.3 eV": 0.3, "0 to 1.5 eV": 0.46}, "shares_at_the_fermi_level_percent": {"Ga 4p": 46, "La 5d": 25, "Ga 4s": 13, "La 4f": 7, "Pd 4d": 4, "the rest": 4}, "states_at_the_fermi_level_per_eV_per_atom_of_its_element": {"La 5d": 0.34, "La 4f": 0.097, "Pd 4d": 0.12, "Ga 4s": 0.052, "Ga 4p": 0.18}}, "ground_state": {"method": "r²SCAN", "program": "our DFT code", "energy_above_hull_meV_per_atom": 0, "magnetic_order": "none"}, "notes_on_the_results": {"notes": ["Within 1.5 eV of the Fermi level the density of states, per eV and atom and averaged over about 0.1 eV, is highest (0.79) at the upper end of that range. Within 1.5 eV of the Fermi level it is lowest (0.21) at +0.25 eV."]}, "run_times": {"this_property": ["Our DFT code, r²SCAN single point with density of states (10 atoms, 256 k-points, 1,575-point k-mesh for the density of states): 40 s on 16 vCPUs (AMD EPYC)."]}}